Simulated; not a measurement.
{"series": "Thermal ALD from Ni(dmap)2 and SiH3Cl", "what_changes": "the film or its face", "about": "These values are gathered from the members' own records, and the series may have further members that aren't given here. A pair of members is compared in the methods that have both. The methods disagree on it if two put it in opposite orders, each by more than any stated margin, and it's otherwise too close to tell if one is within that margin. Signs are counted likewise. A percentage is null where the mean size is within the margin. Agreement between methods doesn't show that they're right.", "quantities": [{"quantity": "the lowest temperature at which the precursor by itself goes on depositing its metal, or a carbide, nitride, oxide or phosphide of it, in K", "methods_and_checks": ["Our own mean-field simulations of thermal ALD on one face of the film, every 25 °C from 50 to 650 °C, with rate constants from plane-wave DFT: rev-vdW-DF2's structures and vibrations, and each functional's single points. Doses are 10 Pa of the precursor for 2 s and 100 Pa of each co-reactant for 10 s. optB88-vdW is close kin to rev-vdW-DF2, and RPBE has no dispersion, which can give a molecule a false barrier to landing. The model has only the film's own surface and buries free carbon only where a quantity says so, so it can miss the decomposition that ends a real window. It assumes that by-products never return, so that an uphill cycle can run, that a dose of Si or B limits itself, and that just one layer of a compound film can react in a cycle, and mixes freely. It also assumes that H and a co-reactant's own species don't crowd the precursor's, though in DFT's layers they do. Many windows rest on that, so a note gives rev-vdW-DF2's value with shared crowding where it differs. Each cycle has its own list of steps, whose choice can change a carbon-bearing precursor's growth hundreds of times, and decide whether there is any. A full layer can jam, since a step's products need their whole size in it, which can give a false lack of growth. Growth can be very sensitive to those sizes: making one residue 7% smaller cut one cycle's a hundredfold, and giving fragments that differ only in H their own sizes, in place of one, moved some onsets by over 200 K, in several functionals alike. Growth counts as the film's where it's near its composition, the precursor doesn't go on depositing with its residues, and no one foreign solid stays favoured, with over one atom a nm² of its foreign elements on the face, through all the doses (in unlimited growth, the precursor's) of the last cycle, or of most of the last ones where they swing. One usually is after some dose, so a real film may be impure. Growth doesn't count as self-limited where a longer dose of the precursor, or of a co-reactant with Al or Zn, was found to raise the deposit steeply, to several layers. All four functionals put every checked deposition from a halide, a carbonyl or RuO4 too far uphill, by about half of its enthalpy's mean size, so a lack of growth, or etching, may be false even where they agree. This model missed our pass mark against published processes (70% of each outcome right, and temperatures within 50 K, better than guessing their median and 75% in order). So did an earlier version, whose cases guided its changes. It ran at its own doses, on flat faces, and is fitted to no case, but wasn't built blind to any. Growth counted, self-limited or not, at any temperature that the paper tried, unless one foreign solid stayed favoured. The figures are rev-vdW-DF2's. Its new cases are too few for a pass. Of 6 processes that grew the metal, it grew it in 3, but all of those are just old cases with one more dose. In 6 that grew an oxide or a nitride, it grew no metal, but nothing else either. For 7 precursors, its temperatures of decomposition were a mean 219 K from the published ones (42% of the absolute temperature; +162 K with its sign), or 120 K (23%; +40 K) if their carbon can become graphite, against 85 K for guessing their median. Many of the published ones are only upper bounds, and one is disputed. On the old cases, which are no test of the changes, it grew the metal in 19 of the 24 that did (RPBE in 4, and rev-vdW-DF2 in 2 if every adsorbate crowds every other), and wrongly in 3 of the 11 that didn't. It was off by 78 K (16%; +58 K) in 18 lowest reported temperatures of growth, against 47 K for guessing, and by 267 K (50%; +255 K) in 8 of decomposition, or 126 K (24%; +37 K) with graphite, against 86 K. Temperatures outside 50 to 650 °C count as those ends, and without graphite 9 of the 15 precursors didn't decompose below 650 °C. Most of the processes that grew the metal burn the ligands of Ru, Rh or Ir, and none confirms the model's growth from a chloride, or of a silicide or an aluminide. The model also missed our pass mark on published processes for Co, Cu, Ni, Pt, W and four nitrides, with no silicide or aluminide among them. They were listed beforehand, but the model was then changed after runs on closely related cycles, and a few weren't calculated. In rev-vdW-DF2 it grew the metal in 13 of 15 that did (7 if every adsorbate crowds every other, and 4 in RPBE), though two of those were only a Cu precursor's own decomposition. The count stayed at 13 until more of nitrogen's steps were added, which made it 14, but that came after these results had been seen, so the gain is no test. It grew the metal in just 2 of 12 more that had been set aside as poorer tests. It grew a conducting nitride in 2 of 10 that did, and only from 450 °C. Of 28 that gave an oxide, another nitride or nothing, it wrongly grew the conductor in 11 (4 with that crowding), and nothing in 14. With O₂ or O₃ as the only co-reactant, all 12 processes of Co, Cu, Ni and W really gave oxides, but it gave the metal in 7. It was off by a mean 122 K (23% of the absolute temperature; +89 K with its sign) in 11 lowest reported temperatures of growth, most of all on the nitrides, against 79 K for guessing their median. In 11 temperatures of decomposition, many only bounds and none on Cu or Ni, it was off by 264 K (51%; +264 K), or 135 K (26%; +84 K) with graphite, against 66 K. Those figures count as 650 °C the 2 that didn't grow below that, and the 7 that didn't decompose (1 with graphite)."], "members": [{"member": "NiSi(010)", "note": "Any metal from the precursor by itself grows at this compound face's rates, though it would soon cover the face, so such growth may be false. As the precursor lands, a ligand already lets go of much of its hold on the metal, so its binding includes that, and its first barriers aren't those of the whole molecule. Whether a search finds such a form is partly chance, and can make similar precursors' binding differ by over 2 eV. The precursor's carbon has no sink in the model's main runs, so any that stays shuts the face, and limits the growth by assumption. A lack of deposition by the precursor alone, or a window's upper end, is therefore no sign that it's stable. In the other limit, if its carbon can also become graphite with no barrier, which may be too easy, the precursor alone first goes on depositing at 200 °C in rev-vdW-DF2. Only bare C atoms and chains become graphite, so any other fragments can jam the face, and delay that by over 100 K. Near or below the simulated amounts of Ni* and O*, DFT's layers rebuild the face or react, so their saturation is unsure, and a real face may go on reacting.", "rev-vdW-DF2": 473.0, "r²SCAN+rVV10": 498.0, "optB88-vdW": 473.0, "RPBE": 498.0}, {"member": "NiSi(111)", "note": "No temperature can be given in rev-vdW-DF2, r²SCAN+rVV10, optB88-vdW and RPBE. As the precursor lands, a ligand already lets go of much of its hold on the metal, so its binding includes that, and its first barriers aren't those of the whole molecule. Whether a search finds such a form is partly chance, and can make similar precursors' binding differ by over 2 eV. The precursor's carbon has no sink in the model's main runs, so any that stays shuts the face, and limits the growth by assumption. A lack of deposition by the precursor alone, or a window's upper end, is therefore no sign that it's stable. In the other limit, if its carbon can also become graphite with no barrier, which may be too easy, the precursor alone still stops up to 650 °C in rev-vdW-DF2. Other residues, or fragments that don't reach bare C, can still shut the face, so that is no sign of stability either. Near or below the simulated amounts of O*, DFT's layers rebuild the face or react, so their saturation is unsure, and a real face may go on reacting."}, {"member": "NiSi₂(111)", "note": "No temperature can be given in RPBE. With shared crowding, none. Any metal from the precursor by itself grows at this compound face's rates, though it would soon cover the face, so such growth may be false. The precursor's carbon has no sink in the model's main runs, so any that stays shuts the face, and limits the growth by assumption. A lack of deposition by the precursor alone, or a window's upper end, is therefore no sign that it's stable. In the other limit, if its carbon can also become graphite with no barrier, which may be too easy, the precursor alone still stops up to 650 °C in rev-vdW-DF2. Other residues, or fragments that don't reach bare C, can still shut the face, so that is no sign of stability either. Near or below the simulated amounts of O*, DFT's layers rebuild the face or react, so their saturation is unsure, and a real face may go on reacting.", "rev-vdW-DF2": 823.0, "r²SCAN+rVV10": 898.0, "optB88-vdW": 848.0}, {"member": "δ-Ni₂Si(100)", "note": "No temperature can be given in RPBE. With shared crowding, 323 K. Any metal from the precursor by itself grows at this compound face's rates, though it would soon cover the face, so such growth may be false. The precursor's carbon has no sink in the model's main runs, so any that stays shuts the face, and limits the growth by assumption. A lack of deposition by the precursor alone, or a window's upper end, is therefore no sign that it's stable. In the other limit, if its carbon can also become graphite with no barrier, which may be too easy, the precursor alone first goes on depositing at 425 °C in rev-vdW-DF2. Only bare C atoms and chains become graphite, so any other fragments can jam the face, and delay that by over 100 K.", "rev-vdW-DF2": 698.0, "r²SCAN+rVV10": 748.0, "optB88-vdW": 723.0}], "agreement": {"margin": 25.0, "all methods but RPBE": {"on_each_member's_sign": {"agree": 3, "disagree": 0}, "on_each_pair's_order": {"agree": 3, "disagree": 0}}, "all methods": {"on_each_member's_sign": {"agree": 3, "disagree": 0}, "on_each_pair's_order": {"agree": 3, "disagree": 0}}, "r²SCAN+rVV10 against rev-vdW-DF2": {"on_each_member's_sign": {"agree": 3, "disagree": 0}, "on_each_pair's_order": {"agree": 3, "disagree": 0}, "mean_difference": 50.0, "mean_absolute_difference_as_percent_of_the_mean_size": 7.5, "mean_absolute_difference_in_changes_between_members_as_percent_of_their_mean_size": 14.3}, "optB88-vdW against rev-vdW-DF2": {"on_each_member's_sign": {"agree": 3, "disagree": 0}, "on_each_pair's_order": {"agree": 3, "disagree": 0}, "mean_difference": 16.7, "mean_absolute_difference_as_percent_of_the_mean_size": 2.5, "mean_absolute_difference_in_changes_between_members_as_percent_of_their_mean_size": 7.1}}}, {"quantity": "the lowest temperature at which one dose of the precursor by itself leaves a C atom a nm² in broken ligands, in K", "methods_and_checks": ["Our own mean-field simulations of thermal ALD on one face of the film, every 25 °C from 50 to 650 °C, with rate constants from plane-wave DFT: rev-vdW-DF2's structures and vibrations, and each functional's single points. Doses are 10 Pa of the precursor for 2 s and 100 Pa of each co-reactant for 10 s. optB88-vdW is close kin to rev-vdW-DF2, and RPBE has no dispersion, which can give a molecule a false barrier to landing. The model has only the film's own surface and buries free carbon only where a quantity says so, so it can miss the decomposition that ends a real window. It assumes that by-products never return, so that an uphill cycle can run, that a dose of Si or B limits itself, and that just one layer of a compound film can react in a cycle, and mixes freely. It also assumes that H and a co-reactant's own species don't crowd the precursor's, though in DFT's layers they do. Many windows rest on that, so a note gives rev-vdW-DF2's value with shared crowding where it differs. Each cycle has its own list of steps, whose choice can change a carbon-bearing precursor's growth hundreds of times, and decide whether there is any. A full layer can jam, since a step's products need their whole size in it, which can give a false lack of growth. Growth can be very sensitive to those sizes: making one residue 7% smaller cut one cycle's a hundredfold, and giving fragments that differ only in H their own sizes, in place of one, moved some onsets by over 200 K, in several functionals alike. Growth counts as the film's where it's near its composition, the precursor doesn't go on depositing with its residues, and no one foreign solid stays favoured, with over one atom a nm² of its foreign elements on the face, through all the doses (in unlimited growth, the precursor's) of the last cycle, or of most of the last ones where they swing. One usually is after some dose, so a real film may be impure. Growth doesn't count as self-limited where a longer dose of the precursor, or of a co-reactant with Al or Zn, was found to raise the deposit steeply, to several layers. All four functionals put every checked deposition from a halide, a carbonyl or RuO4 too far uphill, by about half of its enthalpy's mean size, so a lack of growth, or etching, may be false even where they agree. This model missed our pass mark against published processes (70% of each outcome right, and temperatures within 50 K, better than guessing their median and 75% in order). So did an earlier version, whose cases guided its changes. It ran at its own doses, on flat faces, and is fitted to no case, but wasn't built blind to any. Growth counted, self-limited or not, at any temperature that the paper tried, unless one foreign solid stayed favoured. The figures are rev-vdW-DF2's. Its new cases are too few for a pass. Of 6 processes that grew the metal, it grew it in 3, but all of those are just old cases with one more dose. In 6 that grew an oxide or a nitride, it grew no metal, but nothing else either. For 7 precursors, its temperatures of decomposition were a mean 219 K from the published ones (42% of the absolute temperature; +162 K with its sign), or 120 K (23%; +40 K) if their carbon can become graphite, against 85 K for guessing their median. Many of the published ones are only upper bounds, and one is disputed. On the old cases, which are no test of the changes, it grew the metal in 19 of the 24 that did (RPBE in 4, and rev-vdW-DF2 in 2 if every adsorbate crowds every other), and wrongly in 3 of the 11 that didn't. It was off by 78 K (16%; +58 K) in 18 lowest reported temperatures of growth, against 47 K for guessing, and by 267 K (50%; +255 K) in 8 of decomposition, or 126 K (24%; +37 K) with graphite, against 86 K. Temperatures outside 50 to 650 °C count as those ends, and without graphite 9 of the 15 precursors didn't decompose below 650 °C. Most of the processes that grew the metal burn the ligands of Ru, Rh or Ir, and none confirms the model's growth from a chloride, or of a silicide or an aluminide. The model also missed our pass mark on published processes for Co, Cu, Ni, Pt, W and four nitrides, with no silicide or aluminide among them. They were listed beforehand, but the model was then changed after runs on closely related cycles, and a few weren't calculated. In rev-vdW-DF2 it grew the metal in 13 of 15 that did (7 if every adsorbate crowds every other, and 4 in RPBE), though two of those were only a Cu precursor's own decomposition. The count stayed at 13 until more of nitrogen's steps were added, which made it 14, but that came after these results had been seen, so the gain is no test. It grew the metal in just 2 of 12 more that had been set aside as poorer tests. It grew a conducting nitride in 2 of 10 that did, and only from 450 °C. Of 28 that gave an oxide, another nitride or nothing, it wrongly grew the conductor in 11 (4 with that crowding), and nothing in 14. With O₂ or O₃ as the only co-reactant, all 12 processes of Co, Cu, Ni and W really gave oxides, but it gave the metal in 7. It was off by a mean 122 K (23% of the absolute temperature; +89 K with its sign) in 11 lowest reported temperatures of growth, most of all on the nitrides, against 79 K for guessing their median. In 11 temperatures of decomposition, many only bounds and none on Cu or Ni, it was off by 264 K (51%; +264 K), or 135 K (26%; +84 K) with graphite, against 66 K. Those figures count as 650 °C the 2 that didn't grow below that, and the 7 that didn't decompose (1 with graphite)."], "members": [{"member": "NiSi(010)", "note": "Perhaps lower in rev-vdW-DF2, r²SCAN+rVV10, optB88-vdW and RPBE. With shared crowding, 398 K. Any metal from the precursor by itself grows at this compound face's rates, though it would soon cover the face, so such growth may be false. As the precursor lands, a ligand already lets go of much of its hold on the metal, so its binding includes that, and its first barriers aren't those of the whole molecule. Whether a search finds such a form is partly chance, and can make similar precursors' binding differ by over 2 eV. The precursor's carbon has no sink in the model's main runs, so any that stays shuts the face, and limits the growth by assumption. A lack of deposition by the precursor alone, or a window's upper end, is therefore no sign that it's stable. In the other limit, if its carbon can also become graphite with no barrier, which may be too easy, the precursor alone first goes on depositing at 200 °C in rev-vdW-DF2. Only bare C atoms and chains become graphite, so any other fragments can jam the face, and delay that by over 100 K. Near or below the simulated amounts of Ni* and O*, DFT's layers rebuild the face or react, so their saturation is unsure, and a real face may go on reacting.", "rev-vdW-DF2": 323.0, "r²SCAN+rVV10": 323.0, "optB88-vdW": 323.0, "RPBE": 323.0}, {"member": "NiSi(111)", "note": "Perhaps lower in rev-vdW-DF2, r²SCAN+rVV10 and optB88-vdW. With shared crowding, 448 K. As the precursor lands, a ligand already lets go of much of its hold on the metal, so its binding includes that, and its first barriers aren't those of the whole molecule. Whether a search finds such a form is partly chance, and can make similar precursors' binding differ by over 2 eV. The precursor's carbon has no sink in the model's main runs, so any that stays shuts the face, and limits the growth by assumption. A lack of deposition by the precursor alone, or a window's upper end, is therefore no sign that it's stable. In the other limit, if its carbon can also become graphite with no barrier, which may be too easy, the precursor alone still stops up to 650 °C in rev-vdW-DF2. Other residues, or fragments that don't reach bare C, can still shut the face, so that is no sign of stability either. Near or below the simulated amounts of O*, DFT's layers rebuild the face or react, so their saturation is unsure, and a real face may go on reacting.", "rev-vdW-DF2": 323.0, "r²SCAN+rVV10": 323.0, "optB88-vdW": 323.0}, {"member": "NiSi₂(111)", "note": "None up to 923 K in RPBE. Perhaps lower in rev-vdW-DF2, r²SCAN+rVV10 and optB88-vdW. With shared crowding, 473 K. Any metal from the precursor by itself grows at this compound face's rates, though it would soon cover the face, so such growth may be false. The precursor's carbon has no sink in the model's main runs, so any that stays shuts the face, and limits the growth by assumption. A lack of deposition by the precursor alone, or a window's upper end, is therefore no sign that it's stable. In the other limit, if its carbon can also become graphite with no barrier, which may be too easy, the precursor alone still stops up to 650 °C in rev-vdW-DF2. Other residues, or fragments that don't reach bare C, can still shut the face, so that is no sign of stability either. Near or below the simulated amounts of O*, DFT's layers rebuild the face or react, so their saturation is unsure, and a real face may go on reacting.", "rev-vdW-DF2": 323.0, "r²SCAN+rVV10": 323.0, "optB88-vdW": 323.0}, {"member": "δ-Ni₂Si(100)", "note": "None up to 923 K in RPBE. Perhaps lower in rev-vdW-DF2, r²SCAN+rVV10 and optB88-vdW. With shared crowding, 373 K. Any metal from the precursor by itself grows at this compound face's rates, though it would soon cover the face, so such growth may be false. The precursor's carbon has no sink in the model's main runs, so any that stays shuts the face, and limits the growth by assumption. A lack of deposition by the precursor alone, or a window's upper end, is therefore no sign that it's stable. In the other limit, if its carbon can also become graphite with no barrier, which may be too easy, the precursor alone first goes on depositing at 425 °C in rev-vdW-DF2. Only bare C atoms and chains become graphite, so any other fragments can jam the face, and delay that by over 100 K.", "rev-vdW-DF2": 323.0, "r²SCAN+rVV10": 323.0, "optB88-vdW": 323.0}]}, {"quantity": "the lowest temperature at which the precursor by itself goes on depositing if its carbon can also become graphite with no barrier, in K", "methods_and_checks": ["Our own mean-field simulations of thermal ALD on one face of the film, every 25 °C from 50 to 650 °C, with rate constants from plane-wave DFT: rev-vdW-DF2's structures and vibrations, and each functional's single points. Doses are 10 Pa of the precursor for 2 s and 100 Pa of each co-reactant for 10 s. optB88-vdW is close kin to rev-vdW-DF2, and RPBE has no dispersion, which can give a molecule a false barrier to landing. The model has only the film's own surface and buries free carbon only where a quantity says so, so it can miss the decomposition that ends a real window. It assumes that by-products never return, so that an uphill cycle can run, that a dose of Si or B limits itself, and that just one layer of a compound film can react in a cycle, and mixes freely. It also assumes that H and a co-reactant's own species don't crowd the precursor's, though in DFT's layers they do. Many windows rest on that, so a note gives rev-vdW-DF2's value with shared crowding where it differs. Each cycle has its own list of steps, whose choice can change a carbon-bearing precursor's growth hundreds of times, and decide whether there is any. A full layer can jam, since a step's products need their whole size in it, which can give a false lack of growth. Growth can be very sensitive to those sizes: making one residue 7% smaller cut one cycle's a hundredfold, and giving fragments that differ only in H their own sizes, in place of one, moved some onsets by over 200 K, in several functionals alike. Growth counts as the film's where it's near its composition, the precursor doesn't go on depositing with its residues, and no one foreign solid stays favoured, with over one atom a nm² of its foreign elements on the face, through all the doses (in unlimited growth, the precursor's) of the last cycle, or of most of the last ones where they swing. One usually is after some dose, so a real film may be impure. Growth doesn't count as self-limited where a longer dose of the precursor, or of a co-reactant with Al or Zn, was found to raise the deposit steeply, to several layers. All four functionals put every checked deposition from a halide, a carbonyl or RuO4 too far uphill, by about half of its enthalpy's mean size, so a lack of growth, or etching, may be false even where they agree. This model missed our pass mark against published processes (70% of each outcome right, and temperatures within 50 K, better than guessing their median and 75% in order). So did an earlier version, whose cases guided its changes. It ran at its own doses, on flat faces, and is fitted to no case, but wasn't built blind to any. Growth counted, self-limited or not, at any temperature that the paper tried, unless one foreign solid stayed favoured. The figures are rev-vdW-DF2's. Its new cases are too few for a pass. Of 6 processes that grew the metal, it grew it in 3, but all of those are just old cases with one more dose. In 6 that grew an oxide or a nitride, it grew no metal, but nothing else either. For 7 precursors, its temperatures of decomposition were a mean 219 K from the published ones (42% of the absolute temperature; +162 K with its sign), or 120 K (23%; +40 K) if their carbon can become graphite, against 85 K for guessing their median. Many of the published ones are only upper bounds, and one is disputed. On the old cases, which are no test of the changes, it grew the metal in 19 of the 24 that did (RPBE in 4, and rev-vdW-DF2 in 2 if every adsorbate crowds every other), and wrongly in 3 of the 11 that didn't. It was off by 78 K (16%; +58 K) in 18 lowest reported temperatures of growth, against 47 K for guessing, and by 267 K (50%; +255 K) in 8 of decomposition, or 126 K (24%; +37 K) with graphite, against 86 K. Temperatures outside 50 to 650 °C count as those ends, and without graphite 9 of the 15 precursors didn't decompose below 650 °C. Most of the processes that grew the metal burn the ligands of Ru, Rh or Ir, and none confirms the model's growth from a chloride, or of a silicide or an aluminide. The model also missed our pass mark on published processes for Co, Cu, Ni, Pt, W and four nitrides, with no silicide or aluminide among them. They were listed beforehand, but the model was then changed after runs on closely related cycles, and a few weren't calculated. In rev-vdW-DF2 it grew the metal in 13 of 15 that did (7 if every adsorbate crowds every other, and 4 in RPBE), though two of those were only a Cu precursor's own decomposition. The count stayed at 13 until more of nitrogen's steps were added, which made it 14, but that came after these results had been seen, so the gain is no test. It grew the metal in just 2 of 12 more that had been set aside as poorer tests. It grew a conducting nitride in 2 of 10 that did, and only from 450 °C. Of 28 that gave an oxide, another nitride or nothing, it wrongly grew the conductor in 11 (4 with that crowding), and nothing in 14. With O₂ or O₃ as the only co-reactant, all 12 processes of Co, Cu, Ni and W really gave oxides, but it gave the metal in 7. It was off by a mean 122 K (23% of the absolute temperature; +89 K with its sign) in 11 lowest reported temperatures of growth, most of all on the nitrides, against 79 K for guessing their median. In 11 temperatures of decomposition, many only bounds and none on Cu or Ni, it was off by 264 K (51%; +264 K), or 135 K (26%; +84 K) with graphite, against 66 K. Those figures count as 650 °C the 2 that didn't grow below that, and the 7 that didn't decompose (1 with graphite)."], "members": [{"member": "NiSi(010)", "note": "Any metal from the precursor by itself grows at this compound face's rates, though it would soon cover the face, so such growth may be false. As the precursor lands, a ligand already lets go of much of its hold on the metal, so its binding includes that, and its first barriers aren't those of the whole molecule. Whether a search finds such a form is partly chance, and can make similar precursors' binding differ by over 2 eV. The precursor's carbon has no sink in the model's main runs, so any that stays shuts the face, and limits the growth by assumption. A lack of deposition by the precursor alone, or a window's upper end, is therefore no sign that it's stable. In the other limit, if its carbon can also become graphite with no barrier, which may be too easy, the precursor alone first goes on depositing at 200 °C in rev-vdW-DF2. Only bare C atoms and chains become graphite, so any other fragments can jam the face, and delay that by over 100 K. Near or below the simulated amounts of Ni* and O*, DFT's layers rebuild the face or react, so their saturation is unsure, and a real face may go on reacting.", "rev-vdW-DF2": 473.0, "r²SCAN+rVV10": 498.0, "optB88-vdW": 473.0, "RPBE": 498.0}, {"member": "NiSi(111)", "note": "No temperature can be given in rev-vdW-DF2, r²SCAN+rVV10, optB88-vdW and RPBE. As the precursor lands, a ligand already lets go of much of its hold on the metal, so its binding includes that, and its first barriers aren't those of the whole molecule. Whether a search finds such a form is partly chance, and can make similar precursors' binding differ by over 2 eV. The precursor's carbon has no sink in the model's main runs, so any that stays shuts the face, and limits the growth by assumption. A lack of deposition by the precursor alone, or a window's upper end, is therefore no sign that it's stable. In the other limit, if its carbon can also become graphite with no barrier, which may be too easy, the precursor alone still stops up to 650 °C in rev-vdW-DF2. Other residues, or fragments that don't reach bare C, can still shut the face, so that is no sign of stability either. Near or below the simulated amounts of O*, DFT's layers rebuild the face or react, so their saturation is unsure, and a real face may go on reacting."}, {"member": "NiSi₂(111)", "note": "No temperature can be given in rev-vdW-DF2, r²SCAN+rVV10, optB88-vdW and RPBE. Any metal from the precursor by itself grows at this compound face's rates, though it would soon cover the face, so such growth may be false. The precursor's carbon has no sink in the model's main runs, so any that stays shuts the face, and limits the growth by assumption. A lack of deposition by the precursor alone, or a window's upper end, is therefore no sign that it's stable. In the other limit, if its carbon can also become graphite with no barrier, which may be too easy, the precursor alone still stops up to 650 °C in rev-vdW-DF2. Other residues, or fragments that don't reach bare C, can still shut the face, so that is no sign of stability either. Near or below the simulated amounts of O*, DFT's layers rebuild the face or react, so their saturation is unsure, and a real face may go on reacting."}, {"member": "δ-Ni₂Si(100)", "note": "With shared crowding, 323 K. Any metal from the precursor by itself grows at this compound face's rates, though it would soon cover the face, so such growth may be false. The precursor's carbon has no sink in the model's main runs, so any that stays shuts the face, and limits the growth by assumption. A lack of deposition by the precursor alone, or a window's upper end, is therefore no sign that it's stable. In the other limit, if its carbon can also become graphite with no barrier, which may be too easy, the precursor alone first goes on depositing at 425 °C in rev-vdW-DF2. Only bare C atoms and chains become graphite, so any other fragments can jam the face, and delay that by over 100 K.", "rev-vdW-DF2": 698.0, "r²SCAN+rVV10": 748.0, "optB88-vdW": 698.0, "RPBE": 923.0}], "agreement": {"margin": 25.0, "all methods but RPBE": {"on_each_member's_sign": {"agree": 2, "disagree": 0}, "on_each_pair's_order": {"agree": 1, "disagree": 0}}, "all methods": {"on_each_member's_sign": {"agree": 2, "disagree": 0}, "on_each_pair's_order": {"agree": 1, "disagree": 0}}, "r²SCAN+rVV10 against rev-vdW-DF2": {"on_each_member's_sign": {"agree": 2, "disagree": 0}, "on_each_pair's_order": {"agree": 1, "disagree": 0}, "mean_difference": 37.5, "mean_absolute_difference_as_percent_of_the_mean_size": 6.4, "mean_absolute_difference_in_changes_between_members_as_percent_of_their_mean_size": 11.1}, "optB88-vdW against rev-vdW-DF2": {"on_each_member's_sign": {"agree": 2, "disagree": 0}, "on_each_pair's_order": {"agree": 1, "disagree": 0}, "mean_difference": 0.0, "mean_absolute_difference_as_percent_of_the_mean_size": 0.0, "mean_absolute_difference_in_changes_between_members_as_percent_of_their_mean_size": 0.0}, "RPBE against rev-vdW-DF2": {"on_each_member's_sign": {"agree": 2, "disagree": 0}, "on_each_pair's_order": {"agree": 1, "disagree": 0}, "mean_difference": 125.0, "mean_absolute_difference_as_percent_of_the_mean_size": 21.3, "mean_absolute_difference_in_changes_between_members_as_percent_of_their_mean_size": 88.9}}}, {"quantity": "the width of the film's window of self-limited growth up to 400 °C, in K (25 for each temperature in it)", "methods_and_checks": ["Our own mean-field simulations of thermal ALD on one face of the film, every 25 °C from 50 to 650 °C, with rate constants from plane-wave DFT: rev-vdW-DF2's structures and vibrations, and each functional's single points. Doses are 10 Pa of the precursor for 2 s and 100 Pa of each co-reactant for 10 s. optB88-vdW is close kin to rev-vdW-DF2, and RPBE has no dispersion, which can give a molecule a false barrier to landing. The model has only the film's own surface and buries free carbon only where a quantity says so, so it can miss the decomposition that ends a real window. It assumes that by-products never return, so that an uphill cycle can run, that a dose of Si or B limits itself, and that just one layer of a compound film can react in a cycle, and mixes freely. It also assumes that H and a co-reactant's own species don't crowd the precursor's, though in DFT's layers they do. Many windows rest on that, so a note gives rev-vdW-DF2's value with shared crowding where it differs. Each cycle has its own list of steps, whose choice can change a carbon-bearing precursor's growth hundreds of times, and decide whether there is any. A full layer can jam, since a step's products need their whole size in it, which can give a false lack of growth. Growth can be very sensitive to those sizes: making one residue 7% smaller cut one cycle's a hundredfold, and giving fragments that differ only in H their own sizes, in place of one, moved some onsets by over 200 K, in several functionals alike. Growth counts as the film's where it's near its composition, the precursor doesn't go on depositing with its residues, and no one foreign solid stays favoured, with over one atom a nm² of its foreign elements on the face, through all the doses (in unlimited growth, the precursor's) of the last cycle, or of most of the last ones where they swing. One usually is after some dose, so a real film may be impure. Growth doesn't count as self-limited where a longer dose of the precursor, or of a co-reactant with Al or Zn, was found to raise the deposit steeply, to several layers. All four functionals put every checked deposition from a halide, a carbonyl or RuO4 too far uphill, by about half of its enthalpy's mean size, so a lack of growth, or etching, may be false even where they agree. This model missed our pass mark against published processes (70% of each outcome right, and temperatures within 50 K, better than guessing their median and 75% in order). So did an earlier version, whose cases guided its changes. It ran at its own doses, on flat faces, and is fitted to no case, but wasn't built blind to any. Growth counted, self-limited or not, at any temperature that the paper tried, unless one foreign solid stayed favoured. The figures are rev-vdW-DF2's. Its new cases are too few for a pass. Of 6 processes that grew the metal, it grew it in 3, but all of those are just old cases with one more dose. In 6 that grew an oxide or a nitride, it grew no metal, but nothing else either. For 7 precursors, its temperatures of decomposition were a mean 219 K from the published ones (42% of the absolute temperature; +162 K with its sign), or 120 K (23%; +40 K) if their carbon can become graphite, against 85 K for guessing their median. Many of the published ones are only upper bounds, and one is disputed. On the old cases, which are no test of the changes, it grew the metal in 19 of the 24 that did (RPBE in 4, and rev-vdW-DF2 in 2 if every adsorbate crowds every other), and wrongly in 3 of the 11 that didn't. It was off by 78 K (16%; +58 K) in 18 lowest reported temperatures of growth, against 47 K for guessing, and by 267 K (50%; +255 K) in 8 of decomposition, or 126 K (24%; +37 K) with graphite, against 86 K. Temperatures outside 50 to 650 °C count as those ends, and without graphite 9 of the 15 precursors didn't decompose below 650 °C. Most of the processes that grew the metal burn the ligands of Ru, Rh or Ir, and none confirms the model's growth from a chloride, or of a silicide or an aluminide. The model also missed our pass mark on published processes for Co, Cu, Ni, Pt, W and four nitrides, with no silicide or aluminide among them. They were listed beforehand, but the model was then changed after runs on closely related cycles, and a few weren't calculated. In rev-vdW-DF2 it grew the metal in 13 of 15 that did (7 if every adsorbate crowds every other, and 4 in RPBE), though two of those were only a Cu precursor's own decomposition. The count stayed at 13 until more of nitrogen's steps were added, which made it 14, but that came after these results had been seen, so the gain is no test. It grew the metal in just 2 of 12 more that had been set aside as poorer tests. It grew a conducting nitride in 2 of 10 that did, and only from 450 °C. Of 28 that gave an oxide, another nitride or nothing, it wrongly grew the conductor in 11 (4 with that crowding), and nothing in 14. With O₂ or O₃ as the only co-reactant, all 12 processes of Co, Cu, Ni and W really gave oxides, but it gave the metal in 7. It was off by a mean 122 K (23% of the absolute temperature; +89 K with its sign) in 11 lowest reported temperatures of growth, most of all on the nitrides, against 79 K for guessing their median. In 11 temperatures of decomposition, many only bounds and none on Cu or Ni, it was off by 264 K (51%; +264 K), or 135 K (26%; +84 K) with graphite, against 66 K. Those figures count as 650 °C the 2 that didn't grow below that, and the 7 that didn't decompose (1 with graphite)."], "members": [{"member": "NiSi(010)", "note": "Any metal from the precursor by itself grows at this compound face's rates, though it would soon cover the face, so such growth may be false. As the precursor lands, a ligand already lets go of much of its hold on the metal, so its binding includes that, and its first barriers aren't those of the whole molecule. Whether a search finds such a form is partly chance, and can make similar precursors' binding differ by over 2 eV. The precursor's carbon has no sink in the model's main runs, so any that stays shuts the face, and limits the growth by assumption. A lack of deposition by the precursor alone, or a window's upper end, is therefore no sign that it's stable. In the other limit, if its carbon can also become graphite with no barrier, which may be too easy, the precursor alone first goes on depositing at 200 °C in rev-vdW-DF2. Only bare C atoms and chains become graphite, so any other fragments can jam the face, and delay that by over 100 K. At 50 °C in optB88-vdW the cycles don't settle, but swing, and their mean is given. Such swings need the model's uniform layer, and may not be real. In rev-vdW-DF2 at 100 to 350 °C a dose converts or removes nearly all of the main solid in the one layer within reach, so with a deeper reach it might go on. Near or below the simulated amounts of Ni* and O*, DFT's layers rebuild the face or react, so their saturation is unsure, and a real face may go on reacting.", "rev-vdW-DF2": 0.0, "r²SCAN+rVV10": 0.0, "optB88-vdW": 0.0, "RPBE": 0.0}, {"member": "NiSi(111)", "note": "As the precursor lands, a ligand already lets go of much of its hold on the metal, so its binding includes that, and its first barriers aren't those of the whole molecule. Whether a search finds such a form is partly chance, and can make similar precursors' binding differ by over 2 eV. The precursor's carbon has no sink in the model's main runs, so any that stays shuts the face, and limits the growth by assumption. A lack of deposition by the precursor alone, or a window's upper end, is therefore no sign that it's stable. In the other limit, if its carbon can also become graphite with no barrier, which may be too easy, the precursor alone still stops up to 650 °C in rev-vdW-DF2. Other residues, or fragments that don't reach bare C, can still shut the face, so that is no sign of stability either. Near or below the simulated amounts of O*, DFT's layers rebuild the face or react, so their saturation is unsure, and a real face may go on reacting.", "rev-vdW-DF2": 0.0, "r²SCAN+rVV10": 0.0, "optB88-vdW": 0.0, "RPBE": 0.0}, {"member": "NiSi₂(111)", "note": "Any metal from the precursor by itself grows at this compound face's rates, though it would soon cover the face, so such growth may be false. The precursor's carbon has no sink in the model's main runs, so any that stays shuts the face, and limits the growth by assumption. A lack of deposition by the precursor alone, or a window's upper end, is therefore no sign that it's stable. In the other limit, if its carbon can also become graphite with no barrier, which may be too easy, the precursor alone still stops up to 650 °C in rev-vdW-DF2. Other residues, or fragments that don't reach bare C, can still shut the face, so that is no sign of stability either. Near or below the simulated amounts of O*, DFT's layers rebuild the face or react, so their saturation is unsure, and a real face may go on reacting.", "rev-vdW-DF2": 0.0, "r²SCAN+rVV10": 0.0, "optB88-vdW": 0.0, "RPBE": 0.0}, {"member": "δ-Ni₂Si(100)", "note": "Any metal from the precursor by itself grows at this compound face's rates, though it would soon cover the face, so such growth may be false. The precursor's carbon has no sink in the model's main runs, so any that stays shuts the face, and limits the growth by assumption. A lack of deposition by the precursor alone, or a window's upper end, is therefore no sign that it's stable. In the other limit, if its carbon can also become graphite with no barrier, which may be too easy, the precursor alone first goes on depositing at 425 °C in rev-vdW-DF2. Only bare C atoms and chains become graphite, so any other fragments can jam the face, and delay that by over 100 K. Near or below the simulated amounts of Si* and SiCl*, DFT's layers rebuild the face or react, so their saturation is unsure, and a real face may go on reacting.", "rev-vdW-DF2": 0.0, "r²SCAN+rVV10": 0.0, "optB88-vdW": 0.0, "RPBE": 0.0}], "agreement": {"margin": 25.0, "all methods but RPBE": {"on_each_member's_sign": {"agree": 0, "disagree": 0, "too_close_to_tell": 4}, "on_each_pair's_order": {"agree": 0, "disagree": 0, "too_close_to_tell": 6}}, "all methods": {"on_each_member's_sign": {"agree": 0, "disagree": 0, "too_close_to_tell": 4}, "on_each_pair's_order": {"agree": 0, "disagree": 0, "too_close_to_tell": 6}}, "r²SCAN+rVV10 against rev-vdW-DF2": {"on_each_member's_sign": {"agree": 0, "disagree": 0, "too_close_to_tell": 4}, "on_each_pair's_order": {"agree": 0, "disagree": 0, "too_close_to_tell": 6}, "mean_difference": 0.0, "mean_absolute_difference_as_percent_of_the_mean_size": null, "mean_absolute_difference_in_changes_between_members_as_percent_of_their_mean_size": null}, "optB88-vdW against rev-vdW-DF2": {"on_each_member's_sign": {"agree": 0, "disagree": 0, "too_close_to_tell": 4}, "on_each_pair's_order": {"agree": 0, "disagree": 0, "too_close_to_tell": 6}, "mean_difference": 0.0, "mean_absolute_difference_as_percent_of_the_mean_size": null, "mean_absolute_difference_in_changes_between_members_as_percent_of_their_mean_size": null}, "RPBE against rev-vdW-DF2": {"on_each_member's_sign": {"agree": 0, "disagree": 0, "too_close_to_tell": 4}, "on_each_pair's_order": {"agree": 0, "disagree": 0, "too_close_to_tell": 6}, "mean_difference": 0.0, "mean_absolute_difference_as_percent_of_the_mean_size": null, "mean_absolute_difference_in_changes_between_members_as_percent_of_their_mean_size": null}}}]}